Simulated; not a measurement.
{"formula": "ZnTa4Te4Se4", "space_group": "F-43m", "property": "effective masses", "method": {"name": "r²SCAN+rVV10 without spin–orbit coupling or phonons, as the bare bands' conductivity masses, averaged over each edge's carriers at 300 K", "program": "The DFT code and BoltzTraP2 26.3.1", "known_error": "In our tests against HSE06 with spin–orbit coupling, r²SCAN's mean masses were 8% off for the electrons of 12 semiconductors and 13% off for the holes of nine, which were mostly too light."}, "notes": ["The distance to the next band is the least at one k-point, among the states within 0.1 eV of the edge.", "Spin–orbit coupling on its heavy atoms can change the masses markedly.", "Spin–orbit coupling splits a degenerate valence top, and in our tests on nine cubic crystals made the holes' density-of-states mass 1.8 times lighter.", "The remaining notes are on the crystal's structure and ground state.", "With spin–orbit coupling a gap in r²SCAN+rVV10 is usually too narrow, so it needn't be nearer the real one than the gap without."], "caution": "The crystal's structure or ground state is in some doubt; see the notes after the results.", "structure": {"cell": {"a": 10.874}, "sites": [["Zn", "4a", 0, 0, 0], ["Ta", "16e", 0.4009, 0.4009, 0.4009], ["Te", "16e", 0.1352, 0.1352, 0.1352], ["Se", "16e", 0.6308, 0.6308, 0.6308]], "relaxed_in": "r²SCAN+rVV10", "starting_structure": "a guess, made by putting other elements into another crystal's structure, and relaxing or resizing it with learned potentials"}, "values": {"electron_mass_mₑ": 1.6, "electron_density_of_states_mass_mₑ": 2.9, "effective_density_of_conduction_states_at_300_K_per_cm3": 1.2e+20, "conduction_bottom_at": "X", "distance_to_the_next_conduction_band_eV": 0.2, "hole_mass_mₑ": 0.67, "hole_density_of_states_mass_mₑ": 1.5, "effective_density_of_valence_states_at_300_K_per_cm3": 4.8e+19, "valence_top_at": "Γ", "distance_to_the_next_valence_band_eV": 0.0}, "ground_state": {"method": "r²SCAN+rVV10", "program": "dft", "energy_above_hull_meV_per_atom": 0, "magnetic_order": "none"}, "notes_on_the_results": {"notes": ["Three bands meet at the valence top, to within 5 meV.", "The remaining notes are on the crystal's structure and ground state.", "In r²SCAN+rVV10, a gap as narrow as this crystal's is often half the real one, or less."]}, "run_times": {"this_property": ["r²SCAN+rVV10 single point with band energies (13 atoms, 4×4×4 k-mesh, bands at 16 k-points): 21 s on 4 vCPUs (AMD EPYC).", "r²SCAN+rVV10 single point with band energies, 5 runs (13 atoms, 4×4×4 k-mesh): from 17 s (bands at 79 k-points) to 43 s (bands at 320 k-points) on 16 vCPUs (AMD EPYC), summing to 2.4 min.", "BoltzTraP2, band interpolation and Boltzmann transport (13 atoms, 8 bands, 242 irreducible k-points): 10 s on 4 vCPUs (AMD EPYC).", "Together these used 40 vCPU-minutes."]}}